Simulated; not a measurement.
{"film": "amorphous In–Si oxide (In:Si = 14:1)", "defect": "one H in an oxygen vacancy", "series": "Single H atoms in oxygen vacancies in amorphous In–Si oxide (In:Si = 14:1), from site to site", "method": "Plane-wave PAW DFT in our DFT code, at the one k-point (¼, ¼, ¼) and at the film's own fixed lattice. r²SCAN found the structures, with the middle of a smooth cutoff at 330 eV in the searches and then at 540 eV. HSE06, DD-PBE0 and HISS are single points at those structures, at 510 eV. DD-PBE0 has 1/ε∞ = 0.252 of exact exchange, by the film's calculated ε∞, and HISS is a double range-separated hybrid. An even number of electrons was relaxed without spin, and then tested for a lower magnetic state in r²SCAN, but in the hybrids only at saddles with a narrow gap. \"HSE06, relaxed\" is no single point, but has each structure converged again in HSE06. At each charge DFT relaxed starting structures about the site, and for a full shell that stayed there a learned potential proposed more. The lowest form at the site was taken, which needn't be the lowest in the cell. Where hops were searched, it then settled, step by step, into any lower minimum that it reaches with its electrons kept, either over less than 0.2 eV or, if that minimum is no hop away, by a way no higher than its lowest hop. Values are for the settled form unless they say otherwise. Only forms with the H on metal were searched, and a hydroxyl beside trapped electrons may lie lower, as one did by 1.1 eV in r²SCAN in a cell of amorphous SnO₂. Further electrons count as the defect's if a metal within 4.2 Å of the H has a good share of them, so their trap may be a new bond beside it. Some starts at −1 moved metals, an O or the H by 1 to 3 Å to make room for one, and how fast such a form arises is unknown. The learned potential followed up only the first round of those starts, and only where that gave a new or lower form. A hop moves an O or H by over 1.5 Å to another site, or changes what an H is bonded to. It keeps any trapped electrons at every minimum and saddle on its way, and in r²SCAN has a barrier back of at least 0.15 eV. Its barrier is r²SCAN's highest saddle over the start, with no zero-point energy or correction for images. Where it has several, those within 0.1 eV of that one were tested too, and some lower ones, as where its prefactor is large. Its rate adds the waiting time over any of them that lengthens the wait by a quarter or more in some method. An untested one may still be the slowest. A rate is along that one way, and counts no time in any minimum but the start. A hop's end may fall further. A single hop may be undone, so these aren't the activation energies of diffusion. Climbing-image nudged elastic bands (NEBs) ran towards the likeliest neighbouring minima. A saddle was sought at each hump, and any that converged was relaxed down both sides, until saddles, or NEBs with no hump, joined the two ends, or a few rounds had run. The lowest hops found are given, with each sort of end in turn. Rates are from harmonic transition-state theory with quantum modes and no thermal expansion, times Skodje and Truhlar's tunnelling factor for a parabolic barrier. A prefactor is one saddle's rate divided by exp(−barrier/kT), so it includes the zero-point energy, which the barrier leaves out. Every method's rate has r²SCAN's prefactor, in which any other mode within 15 cm⁻¹ of zero counts as 15. The modes are the whole cell's, at the lower cutoff. Structures and charges are r²SCAN's. A metal counts as bonded to O and to H within 2.65 and 2.45 Å for In and 2.15 and 1.95 Å for Si. A bond to O is broken or made if it passes that by 0.15 Å on both sides. Coordinates are in Å from the O, the vacant site, the H or the middle of two H.", "film's_making": "The film is modelled by 6 cubic and periodic cells of 152 atoms, with no surface and no hydrogen of their own. They're fully oxidised (In at +3, Si at +4), so no cation dopes them, and they have no carriers. A learned potential cooled each from a melt, at 30 K/ps from 1,900 to 700 K, at no pressure. Its cations began mixed at random, and cells so small can't show whether they would separate. 1 more of this film's cells was dropped for beginning to crystallise. r²SCAN relaxed the cells to zero pressure, though a cube keeps a shear stress, mostly of 1 to 2 GPa, and aged them: it put a vacancy (neutral, and +2) or a proton at each O, or a hydride beside each metal atom, relaxed, undid that and relaxed again, and kept forms that were over 0.04 eV lower with no O–O or metal–metal bond. A wider search can still find lower ones. A sputtered or ALD film isn't made so, and its structure may differ.", "known_errors": "A random sample of defects was repeated, across some tens of amorphous oxides of In or Sn with various other cations. At the same structures, 55 r²SCAN barriers differed in VASP by 0.04 eV (root mean square; 5% of their mean). Against the RPA at the same structures, 227 barriers differed by 14% of their mean in r²SCAN, 8% in HSE06, 7% in DD-PBE0 and 18% in HISS (root mean squares). On average r²SCAN's were 7% lower, and HISS's 7% higher. The following tests are of the same methods in amorphous In–Ga–Zn oxides, and not in this film. At 34 sites r²SCAN's search was repeated with twice the effort and another seed. Of their 50 lowest barriers, 37 stayed within 0.05 eV. The rest moved by a median of 24%, and three several-fold, mostly as the defect began in another form. At the full cutoff and with opposite finite differences, 12 hops' r²SCAN prefactors moved by 0.08 of a decade (root mean square; 20%), but the harmonic approximation itself wasn't tested. Converged again in cells eight times as large, in r²SCAN at the lower cutoff, 61 barriers moved by 0.10 eV (root mean square; 12% of their mean), and most where the defect rearranges the film widely. Nine more had saddles whose filled level lay over r²SCAN's conduction edge or within 0.3 eV of it, and at least four of those ionised. Even with their electrons kept at the defect, the nine fell by 25% on average (17% in HSE06 at those structures), and two by over 75%.", "lab_check": "Nothing that this method gives for defects in this film has been checked against measurements. Against six measured amorphous oxides with Sn or Mg, HSE06's gaps were on average 31% too narrow, and HISS's and DD-PBE0's 12 and 15% off (root mean squares). What follows is of the same method in oxides of In, Ga and Zn alone. We found no measured barrier or rate that is known to be this defect's, so these values are unchecked. Models of films' anneals and transistors' drift that were built on like calculations have missed their tests against measurements.", "cell": {"atoms": "In56 Si4 O92", "side_Å": 12.57, "film's_density_g/cm³": 6.66}, "site": "cell 3, site 81 (In4), an O that was chosen at random, apart from its cell's others", "charges": [{"charge": "+1", "start": {"vacant_O_site_in_the_perfect_film": {"its_metals_(and_how_many_O_each_has)": "In at 2.11 Å (6 O), In at 2.14 Å (4 O), In at 2.19 Å (6 O), In at 2.26 Å (6 O)", "Bader_charge_e": -1.27, "electron's_potential_energy_over_the_mean_at_O_eV": -0.48}, "hydrogen_is": "H on metal", "hydrogen": [{"nearest_O_Å": 2.6, "its_metals": "In at 1.94 Å (4 O), In at 2.05 Å (6 O), In at 2.43 Å (5 O)", "Bader_charge_e": -0.49}]}, "search": "61 relaxations at neighbouring places, 24 NEBs and 31 saddles", "ionising": "It can give electrons to the conduction band, as it becomes a hydroxyl. In r²SCAN the lowest such way found has its top 1.03 eV over the start. That is only an upper bound, and has no rate, since the band lies well over its true edge at this k-point. That way is lower than any hop that was found at this charge, so in r²SCAN it would probably ionise first.", "hops": [{"hop": "H moves among the metals", "saddles_on_the_way": 4, "H_moves_Å": [2.94], "film's_change": {"furthest_move": "O by 2.19 Å", "move_over_0.5_Å": "22 O and 4 In", "bonds_broken": "17 In–O", "bonds_made": "16 In–O"}, "saddle": {"its_unstable_mode_moves_most": "O", "hydrogen": [{"nearest_O_Å": 2.477, "its_metals": "In at 1.71 Å (3 O)", "Bader_charge_e": -0.29}], "moving_O's_metals": "In at 2.09 Å (3 O), In at 2.10 Å (5 O), In at 2.15 Å (6 O)", "atoms_within_3.5_Å_of_the_moving_O_xyz": "O 0.00 0.00 0.00; In 1.27 0.79 -1.47; In 1.13 -0.37 1.73; In -1.14 -1.82 -0.11; O -0.37 -1.93 1.91; O -2.06 -0.93 -1.68; O 2.19 1.44 1.03; In -2.00 1.73 1.73; H 2.92 0.35 -1.36; O 0.29 0.51 -3.28; O -3.24 1.00 0.30; In -2.76 1.05 -1.70; O 0.55 0.72 3.35", "imaginary_wavenumber_cm⁻¹": 59}, "end": {"hydrogen_is": "H on metal", "hydrogen": [{"nearest_O_Å": 2.646, "its_metals": "In at 1.82 Å (4 O), In at 2.29 Å (5 O)", "Bader_charge_e": -0.43}]}, "end_over_the_start_eV": {"r²SCAN": 0.49, "HSE06": 0.38, "DD-PBE0": 0.37, "HISS": 0.25, "HSE06, relaxed": 0.38}, "barrier_eV": {"r²SCAN": 1.14, "HSE06": 1.0, "DD-PBE0": 1.0, "HISS": 0.91, "HSE06, relaxed": 0.98}, "barrier's_range_across_methods": {"eV": 0.24, "percent_of_their_mean": 24}, "zero-point_change_eV": 0.03, "rates": {"100 °C": {"prefactor_THz": 5.3, "log10_of_the_rate_per_second": {"r²SCAN": -2.7, "HSE06": -0.7, "DD-PBE0": -0.7, "HISS": 0.5, "HSE06, relaxed": -0.5}, "range_in_decades": 3.2, "H's_rate_over_D's": 0.9}, "250 °C": {"prefactor_THz": 7.5, "log10_of_the_rate_per_second": {"r²SCAN": 1.8, "HSE06": 3.3, "DD-PBE0": 3.3, "HISS": 4.1, "HSE06, relaxed": 3.4}, "range_in_decades": 2.3, "H's_rate_over_D's": 0.9}, "400 °C": {"prefactor_THz": 9.0, "log10_of_the_rate_per_second": {"r²SCAN": 4.4, "HSE06": 5.5, "DD-PBE0": 5.5, "HISS": 6.2, "HSE06, relaxed": 5.6}, "range_in_decades": 1.8, "H's_rate_over_D's": 0.9}}}, {"hop": "from H on metal to a hydroxyl", "saddles_on_the_way": 4, "H_moves_Å": [2.81], "film's_change": {"furthest_move": "O by 0.98 Å", "move_over_0.5_Å": "7 O and 2 In", "bonds_broken": "7 In–O", "bonds_made": "6 In–O"}, "saddle": {"its_unstable_mode_moves_most": "H", "hydrogen": [{"nearest_O_Å": 1.554, "its_metals": "In at 1.76 Å (3 O)", "Bader_charge_e": 0.0}], "atoms_within_3.5_Å_of_the_moving_H_xyz": "H 0.00 0.00 0.00; O 0.18 0.65 1.40; In -1.19 0.30 -1.27; In -1.07 -0.88 2.16; O 1.62 -2.06 0.05; O -2.55 -0.10 0.69; O -0.73 2.35 -1.83; In 2.27 0.95 1.84; In 0.03 3.27 -0.02; O 1.96 2.71 0.38; O 2.17 1.16 -2.39; O 0.64 -2.03 -2.70", "imaginary_wavenumber_cm⁻¹": 954}, "end": {"hydrogen_is": "a hydroxyl", "hydrogen": [{"nearest_O_Å": 0.982, "next_O_Å": 1.93, "between_those_O_Å": 2.86, "nearest_O's_metals": "In at 2.19 Å (5 O), In at 2.21 Å (6 O), In at 2.31 Å (6 O)", "Bader_charge_e": 0.6}], "trapped_electrons": {"of_the_highest_filled_level": "In with 4 O has 21% (and gains 0.65 e), In with 6 O has 5% (and gains 0.15 e)", "closest_of_those_metals": "In–In at 3.43 Å, against 3.81 in the perfect film"}}, "end_over_the_start_eV": {"r²SCAN": 0.34, "HSE06": 0.2, "DD-PBE0": 0.23, "HISS": 0.4, "HSE06, relaxed": 0.17}, "barrier_eV": {"r²SCAN": 1.43, "HSE06": 1.36, "DD-PBE0": 1.38, "HISS": 1.48, "HSE06, relaxed": 1.36}, "barrier's_range_across_methods": {"eV": 0.12, "percent_of_their_mean": 8}, "zero-point_change_eV": -0.02, "rates": {"100 °C": {"prefactor_THz": 27.0, "log10_of_the_rate_per_second": {"r²SCAN": -5.9, "HSE06": -5.0, "DD-PBE0": -5.2, "HISS": -6.5, "HSE06, relaxed": -5.0}, "range_in_decades": 1.6, "H's_rate_over_D's": 2.1}, "250 °C": {"prefactor_THz": 20.0, "log10_of_the_rate_per_second": {"r²SCAN": -0.5, "HSE06": 0.1, "DD-PBE0": 0.0, "HISS": -0.9, "HSE06, relaxed": 0.2}, "range_in_decades": 1.1, "H's_rate_over_D's": 1.7}, "400 °C": {"prefactor_THz": 17.0, "log10_of_the_rate_per_second": {"r²SCAN": 2.5, "HSE06": 3.0, "DD-PBE0": 2.9, "HISS": 2.2, "HSE06, relaxed": 3.0}, "range_in_decades": 0.9, "H's_rate_over_D's": 1.5}}, "notes": ["At the end, in r²SCAN, the highest filled level lies over the conduction edge or within 0.3 eV of it, so in a larger cell the band may take its electrons."]}, {"hop": "from H on metal to a hydroxyl", "saddles_on_the_way": 5, "H_moves_Å": [2.6], "film's_change": {"furthest_move": "O by 1.41 Å", "move_over_0.5_Å": "19 O, 3 In and 1 Si", "bonds_broken": "13 In–O", "bonds_made": "12 In–O"}, "saddle": {"its_unstable_mode_moves_most": "H", "hydrogen": [{"nearest_O_Å": 1.559, "its_metals": "In at 2.09 Å (5 O), In at 2.13 Å (5 O)", "Bader_charge_e": -0.17}], "atoms_within_3.5_Å_of_the_moving_H_xyz": "H 0.00 0.00 0.00; O -0.08 1.18 -1.02; In -1.55 -0.45 1.34; In 1.59 -1.37 0.33; In 0.36 2.48 0.48; O -2.71 0.34 -0.17; O 2.33 -0.42 -1.48; O -0.99 1.77 1.92; In 0.85 0.47 -2.82; O 0.00 -3.01 -0.18; O -0.86 -0.94 -2.98; O 3.08 -0.16 1.26; In -2.64 -0.37 -2.06", "imaginary_wavenumber_cm⁻¹": 1187}, "end": {"hydrogen_is": "a hydroxyl", "hydrogen": [{"nearest_O_Å": 1.006, "next_O_Å": 1.61, "between_those_O_Å": 2.6, "nearest_O's_metals": "In at 2.17 Å (5 O), In at 2.30 Å (6 O), In at 2.44 Å (6 O)", "Bader_charge_e": 0.61}], "trapped_electrons": {"of_the_highest_filled_level": "In with 5 O has 19% (and gains 0.58 e), In with 5 O has 15% (and gains 0.47 e)", "closest_of_those_metals": "In–In at 3.07 Å, against 3.68 in the perfect film"}}, "end_over_the_start_eV": {"r²SCAN": -0.38, "HSE06": -0.3, "DD-PBE0": -0.28, "HISS": 0.06}, "barrier_eV": {"r²SCAN": 1.51, "HSE06": 1.64, "DD-PBE0": 1.66, "HISS": 1.99, "HSE06, relaxed": 1.63}, "barrier's_range_across_methods": {"eV": 0.48, "percent_of_their_mean": 28}, "zero-point_change_eV": -0.1, "rates": {"100 °C": {"prefactor_THz": 1700.0, "log10_of_the_rate_per_second": {"r²SCAN": -5.2, "HSE06": -7.0, "DD-PBE0": -7.2, "HISS": -11.6, "HSE06, relaxed": -6.8}, "range_in_decades": 6.5, "H's_rate_over_D's": 3.1}, "250 °C": {"prefactor_THz": 620.0, "log10_of_the_rate_per_second": {"r²SCAN": 0.2, "HSE06": -1.0, "DD-PBE0": -1.2, "HISS": -4.4, "HSE06, relaxed": -0.9}, "range_in_decades": 4.6, "H's_rate_over_D's": 2.0}, "400 °C": {"prefactor_THz": 430.0, "log10_of_the_rate_per_second": {"r²SCAN": 3.3, "HSE06": 2.3, "DD-PBE0": 2.2, "HISS": -0.2, "HSE06, relaxed": 2.5}, "range_in_decades": 3.6, "H's_rate_over_D's": 1.7}}, "notes": ["At the end, relaxing in HSE06 led to another structure, with a move of 0.6 Å, so that has no value."]}]}], "note_on_the_runs": "A run of rough relaxations has up to four, with the time of all and the steps of the longest.", "run_times": ["rough r²SCAN relaxations of a search, in our DFT code, 19 runs (152 atoms): 409 to 1,857 s each on 4 vCPUs (AMD EPYC, Intel Xeon).", "rough r²SCAN bands, with their saddles and descents, in our DFT code, 24 runs (152 atoms): 160 to 5,767 s each on 4 vCPUs (AMD EPYC, Intel Xeon).", "r²SCAN saddle search and single point, in our DFT code, 4 runs (152 atoms): 244 to 550 s each on 8 vCPUs (Intel Xeon).", "single points in HSE06, DD-PBE0, HISS, with the search for lower states, in our DFT code, 6 runs (152 atoms): 553 to 1,872 s each on 16 vCPUs (AMD EPYC, Intel Xeon).", "HSE06 saddle search and single point, in our DFT code, 3 runs (152 atoms): 623 to 1,793 s each on 16 vCPUs (AMD EPYC, Intel Xeon).", "r²SCAN relaxation and single point, in our DFT code, 3 runs (152 atoms): 212 to 571 s each on 8 vCPUs (AMD EPYC, Intel Xeon).", "HSE06 relaxation and single point, in our DFT code, 3 runs (152 atoms): 354 to 656 s each on 16 vCPUs (AMD EPYC, Intel Xeon).", "the whole cell's rough r²SCAN force constants, by finite differences, in our DFT code, 4 runs (152 atoms): 130 to 163 s each on one H100."]}